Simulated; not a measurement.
{"material": "I4/mcm Ba₃SiO₅(001) on I4/mmm Ba₄Sb₂O(001)", "family": "junctions of semiconductors and insulators", "design": {"substrate": "Ba4Sb2O", "film": "Ba3SiO5", "fit": 1}, "method": "One abrupt interface between two stoichiometric slabs in vacuum, at 0 K, with the film strained to the substrate. Indices are on the axes of each space group's standard setting. Each crystal was relaxed beforehand in r²SCAN+rVV10 in VASP. The learned potential PET-MAD ranked its faces and endings, and with D3 chose the arrangement, and but for magnetic metals and some other magnets set the film's thinning and inner displacements and each slab's far face, which DFT holds as they are. r²SCAN+rVV10 in our DFT code (PAW, 480 eV, dipole correction) relaxed up to 6 Å on each side of the interface, and the same atoms of each slab alone, for up to three pairs of endings. The values are those of the pair with the highest work of separation less the cost of its two cuts, which is the potential's less what the bare slabs gain in DFT. Band edges are those of the unstrained bulk crystals in HSE06, plus any spin–orbit shift from r²SCAN in VASP, lined up by the atoms' potentials in each slab's middle, and followed to the interface along any field there.", "check_against_measurements": {"summary": "The valence offsets were compared with published measurements on 103 pairs, whatever face was measured, and the conduction offsets on 40, many of them derived from measured gaps. They were 0.91 and 0.93 eV off (root mean square). Half of the valence offsets were within 0.38 eV, but 19 missed by over 1 eV, and the worst by 3.9 eV. Sorted afterwards, those with a face that is said to be made neutral by a partly filled plane, or with a warning of a field, did no better than predicting no change, and those with a gap of over 6 eV were about 1.2 eV off. The work and the dipole are unchecked. About a fifth of the library was added after this comparison: most of its magnets, ordered alloys and semimetals, every crystal of over 24 atoms, and those with Pr, Nd or a noble gas.", "properties": {"valence offset": {"bar": "missed, with a mean error in a change of 0.92 eV, against a bar of 0.35 and 1.76 for predicting no change", "least_change_taken_as_resolved": "0.95 eV"}, "conduction offset": {"bar": "missed, with a mean error in a change of 0.70 eV, against a bar of 0.35 and 1.42 for predicting no change", "least_change_taken_as_resolved": "0.95 eV"}}}, "known_limit": "Our DFT code often warns that a k-mesh, which is shifted off Γ, lacks the crystal's symmetry. For 107 bulk crystals with that warning, the HSE06 gaps were within 0.1 eV of VASP's. Its effect on the slabs is untested.", "warnings": ["Nothing tests how far the two crystals would react in time, or whether this interface could be grown. Other faces, endings or oxygen contents can give very different values."], "caution": "Some of these results are doubtful; see the notes after them.", "substrate": {"formula": "Ba4Sb2O", "space_group": "I4/mmm", "lattice_lengths_A": [5.251, 5.251, 18.231], "face": "(001)", "cells_in_the_ending": 1, "outer_planes_before_relaxing": "Ba, Sb at 0.6 Å", "on_the_relaxed_bare_face": "each element's outermost atom lies at a depth of 0.0 Å for Ba, 0.5 Å for Sb and 2.6 Å for O", "hse06_gap_eV": 0.96, "r2scan_rvv10_gap_without_spin_orbit_coupling_eV": 0.91, "spin_orbit_coupling_included": true, "bare_ionisation_energy_eV": 3.52, "bare_electron_affinity_eV": 2.56}, "film": {"formula": "Ba3SiO5", "space_group": "I4/mcm", "lattice_lengths_A": [7.252, 7.252, 11.241], "face": "(001)", "cells_in_the_ending": 1, "outer_planes_before_relaxing": "Ba₂O, O₄ at 1.8 Å, Ba₂Si₂ at 2.8 Å (the cut goes through a plane of Ba₄O₂, and leaves it partly filled, with Ba₂O)", "on_the_relaxed_bare_face": "each element's outermost atom lies at a depth of 0.0 Å for Ba, 0.2 Å for O and 2.7 Å for Si", "note": "The lattice lengths are the unstrained crystal's, and the bare levels the strained film's.", "hse06_gap_eV": 4.94, "r2scan_rvv10_gap_without_spin_orbit_coupling_eV": 3.93, "spin_orbit_coupling_included": true, "bare_ionisation_energy_eV": 2.8, "bare_electron_affinity_eV": -2.14}, "fit": "1 cell of Ba₃SiO₅(001) on 2 of Ba₄Sb₂O(001), with [010] along [1-10], in 55.2 Å² and 114 atoms; the film is strained by +2.4% and +2.4% in the plane and −1.9% along its normal", "values": {"valence_offset_eV": -1.48, "conduction_offset_eV": 2.5, "work_of_separation_J_per_m2": 0.75, "shortest_distance_across_A": 2.38, "interface_dipole_eV": -2.2, "alignment": "straddling (type I), with the lower conduction edge in Ba₄Sb₂O and the higher valence edge in Ba₄Sb₂O"}, "standard_errors": {}, "definitions": {"valence_offset_eV": "The film's valence edge less the substrate's.", "conduction_offset_eV": "The film's conduction edge less the substrate's.", "work_of_separation_J_per_m2": "The energy to part the interface into two relaxed slabs, with the film still strained.", "shortest_distance_across_A": "The shortest distance between an atom of the substrate and one of the film.", "interface_dipole_eV": "How far joining raises the film's levels against the substrate's, from where a common vacuum level puts them."}, "search": ["the learned potential PET-MAD, with D3's dispersion, relaxed 32 placings, and has a work of separation of 0.73 J/m² for this one", "Ba₄Sb₂O ends, before relaxing and in one cell of its face, in Ba, Sb at 0.6 Å", "Ba₃SiO₅ ends, before relaxing and in one cell of its face, in Ba₂O, O₄ at 1.8 Å, Ba₂Si₂ at 2.8 Å (the cut goes through a plane of Ba₄O₂, and leaves it partly filled, with Ba₂O)"], "other_endings": [], "bonding": "shortest distance across 2.38 Å (O–Ba, the film's atom first); contacts within 1.17 times their covalent radii and 0.7 Å of both atoms' shortest: O–Ba 1.8 per nm² at 2.38 Å, Ba–Sb 3.6 per nm² at 3.52–3.56 Å", "structure": {"cell_A": [[5.251, 5.251, 0.0], [-5.251, 5.251, 0.0], [0.0, 0.0, 64.0]], "symbols": "Ba Sb Ba Ba O Sb Ba Ba Sb Ba Ba O Sb Ba Ba Sb Ba Ba O Sb Ba Ba Sb Ba Ba O Sb Ba Ba Sb Ba Ba O Sb Ba Ba Sb Ba Ba O Sb Ba Ba Ba O O O O O Ba Ba Si Si O O O O Ba Ba Ba Ba O O O O O O Ba Ba Si Si O O O O Ba Ba Ba Ba O O O O O O Ba Ba Si Si O O O O Ba Ba Ba Ba O O O O O O Ba Ba Si Si O O O O Ba Ba O", "substrate_atoms": 42, "positions_from_the_learned_potential_A": [[-0.0, 0.0, 7.56], [-2.62, 7.88, 8.13], [-2.63, 5.25, 10.54], [0.0, 2.63, 10.55], [-5.25, 5.25, 10.19], [2.63, 2.63, 13.18], [0.0, 0.0, 13.78], [2.63, 2.63, 16.68], [-0.0, 10.5, 17.28], [0.0, 2.63, 19.79], [-2.63, 5.25, 19.79], [2.63, 2.63, 19.79], [0.0, 0.0, 22.29], [2.63, 2.63, 22.89], [-0.0, 10.5, 25.79], [2.63, 2.63, 26.39], [-2.59, 5.25, 28.89], [-0.0, 2.67, 28.9], [0.01, 0.02, 29.26], [-2.6, 7.87, 31.38], [0.08, 0.08, 31.81], [-0.0, 5.25, 7.56], [-2.62, 2.63, 8.13], [2.62, 5.25, 10.54], [0.0, 7.88, 10.55], [0.01, 5.25, 10.19], [-2.63, 2.63, 13.18], [0.0, 5.25, 13.78], [2.63, 7.88, 16.68], [-0.0, 5.25, 17.28], [0.0, 7.88, 19.79], [2.63, 5.25, 19.79], [2.63, 7.88, 19.79], [0.0, 5.25, 22.29], [-2.63, 2.63, 22.89], [-0.0, 5.25, 25.79], [2.63, 7.88, 26.39], [2.59, 5.25, 28.95], [0.0, 7.84, 28.94], [-0.0, 5.24, 28.61], [2.57, 7.84, 31.47], [-0.16, 5.19, 32.4], [0.57, 0.66, 56.44], [-0.46, 6.71, 56.43], [0.05, 8.94, 56.41], [-1.17, 1.24, 54.77], [-2.95, 7.54, 54.94], [1.32, 6.12, 54.79], [-2.18, 5.05, 54.88], [0.08, 8.95, 53.72], [0.07, 3.68, 53.89], [-2.56, 6.32, 53.92], [2.69, 6.31, 53.91], [-3.83, 6.05, 52.91], [2.82, 5.0, 52.89], [-1.27, 6.63, 52.94], [2.56, 7.61, 52.88], [0.76, 6.32, 51.13], [-0.63, 1.06, 51.13], [-2.56, 4.39, 51.12], [2.7, 3.0, 51.12], [0.07, 3.69, 51.13], [0.07, 8.94, 51.12], [-1.24, 6.35, 49.35], [2.65, 7.64, 49.34], [-3.88, 6.28, 49.34], [2.74, 5.0, 49.35], [0.07, 3.69, 48.36], [0.07, 8.94, 48.38], [2.69, 6.32, 48.37], [-2.56, 6.32, 48.37], [1.37, 6.28, 47.39], [-2.52, 5.0, 47.39], [4.02, 6.36, 47.39], [-2.6, 7.64, 47.39], [0.76, 1.07, 45.61], [-0.63, 6.31, 45.61], [2.69, 4.39, 45.61], [-2.55, 3.0, 45.61], [0.07, 8.94, 45.61], [0.07, 3.69, 45.61], [4.01, 6.35, 43.83], [-2.6, 7.64, 43.83], [1.37, 6.28, 43.83], [-2.51, 5.0, 43.83], [0.07, 8.94, 42.84], [0.07, 3.69, 42.87], [-2.56, 6.32, 42.85], [2.69, 6.32, 42.86], [-3.88, 6.28, 41.88], [2.73, 5.0, 41.88], [-1.24, 6.36, 41.88], [2.66, 7.64, 41.88], [0.74, 6.33, 40.12], [-0.63, 1.12, 40.1], [-2.56, 4.38, 40.09], [2.68, 2.99, 40.07], [0.11, 3.76, 40.16], [0.08, 8.88, 39.98], [-1.38, 6.09, 38.36], [-1.82, 2.41, 37.98], [-3.98, 6.21, 38.4], [2.68, 5.15, 38.47], [0.15, 4.08, 37.45], [-0.01, 9.05, 37.39], [2.75, 6.32, 37.32], [-2.7, 6.27, 37.37], [1.25, 6.73, 36.83], [-2.83, 5.04, 36.31], [3.61, 5.78, 36.02], [-2.61, 7.77, 36.72], [2.46, 3.82, 34.67], [-2.18, 3.02, 34.96], [0.05, 4.07, 34.51]], "relaxed_positions_A": [[-0.0, 0.0, 7.56], [-2.62, 7.88, 8.13], [-2.63, 5.25, 10.54], [0.0, 2.63, 10.55], [-5.25, 5.25, 10.19], [2.63, 2.63, 13.18], [0.0, 0.0, 13.78], [2.63, 2.63, 16.68], [0.0, 10.5, 17.28], [0.0, 2.63, 19.79], [-2.63, 5.25, 19.79], [2.63, 2.63, 19.79], [0.0, 0.0, 22.29], [2.63, 2.63, 22.89], [0.0, 10.5, 25.79], [2.63, 2.63, 26.39], [-2.58, 5.24, 28.89], [-0.0, 2.67, 28.89], [0.01, 0.02, 29.21], [-2.61, 7.87, 31.38], [0.07, 0.09, 31.77], [-0.0, 5.25, 7.56], [-2.62, 2.63, 8.13], [2.62, 5.25, 10.54], [0.0, 7.88, 10.55], [0.01, 5.25, 10.19], [-2.63, 2.63, 13.18], [0.0, 5.25, 13.78], [2.63, 7.88, 16.68], [0.0, 5.25, 17.28], [0.0, 7.88, 19.79], [2.63, 5.25, 19.79], [2.63, 7.88, 19.79], [0.0, 5.25, 22.29], [-2.63, 2.63, 22.89], [0.0, 5.25, 25.79], [2.63, 7.88, 26.39], [2.58, 5.25, 28.95], [-0.0, 7.84, 28.93], [-0.0, 5.25, 28.56], [2.57, 7.85, 31.47], [-0.16, 5.2, 32.42], [0.57, 0.66, 56.44], [-0.45, 6.71, 56.43], [0.05, 8.94, 56.4], [-1.17, 1.23, 54.77], [-2.95, 7.53, 54.94], [1.32, 6.12, 54.78], [-2.18, 5.04, 54.88], [0.08, 8.95, 53.72], [0.08, 3.68, 53.89], [-2.56, 6.31, 53.92], [2.7, 6.3, 53.91], [-3.83, 6.04, 52.91], [2.82, 4.99, 52.88], [-1.27, 6.63, 52.94], [2.56, 7.6, 52.88], [0.76, 6.32, 51.13], [-0.63, 1.06, 51.12], [-2.56, 4.38, 51.12], [2.7, 2.99, 51.12], [0.07, 3.69, 51.13], [0.07, 8.94, 51.12], [-1.24, 6.35, 49.34], [2.66, 7.64, 49.34], [-3.88, 6.27, 49.34], [2.74, 4.99, 49.35], [0.07, 3.69, 48.36], [0.07, 8.94, 48.38], [2.7, 6.31, 48.37], [-2.56, 6.31, 48.37], [1.37, 6.27, 47.39], [-2.52, 4.99, 47.39], [4.02, 6.35, 47.39], [-2.6, 7.64, 47.39], [0.76, 1.07, 45.61], [-0.63, 6.31, 45.61], [2.69, 4.38, 45.61], [-2.55, 2.99, 45.61], [0.07, 8.94, 45.61], [0.07, 3.68, 45.61], [4.02, 6.35, 43.83], [-2.6, 7.64, 43.83], [1.37, 6.27, 43.83], [-2.51, 4.99, 43.83], [0.07, 8.94, 42.84], [0.07, 3.69, 42.86], [-2.56, 6.31, 42.85], [2.69, 6.31, 42.85], [-3.88, 6.27, 41.88], [2.73, 4.99, 41.88], [-1.23, 6.35, 41.88], [2.66, 7.64, 41.88], [0.74, 6.33, 40.13], [-0.63, 1.12, 40.11], [-2.55, 4.38, 40.1], [2.67, 2.98, 40.06], [0.11, 3.76, 40.16], [0.08, 8.89, 39.99], [-1.37, 6.1, 38.37], [-1.85, 2.42, 37.99], [-3.97, 6.18, 38.4], [2.69, 5.15, 38.47], [0.15, 4.08, 37.44], [-0.01, 9.05, 37.42], [2.74, 6.32, 37.33], [-2.69, 6.27, 37.38], [1.25, 6.71, 36.8], [-2.81, 5.04, 36.31], [3.62, 5.79, 36.03], [-2.61, 7.77, 36.75], [2.47, 3.81, 34.69], [-2.19, 3.01, 34.97], [0.05, 4.07, 34.5]], "largest_force_eV_per_A": 0.042}, "notes_on_the_results": {"warnings": ["Alone, the slab of Ba₃SiO₅ has states deep in its gap, as a face that isn't fully reconstructed does. Its bare levels, the dipole and the work may therefore be far from a real surface's, and so may the line-up where the crystals hardly bond."]}, "run_times": ["structure search with the learned potential PET-MAD and D3 (114 atoms): 285 s on 16 vCPUs (AMD EPYC).", "r²SCAN+rVV10 potentials and edges of a bulk crystal in our DFT code, 2 runs (7 to 18 atoms): 7 to 9 s each on 16 vCPUs (AMD EPYC).", "HSE06 band edges of a bulk crystal in our DFT code, 2 runs (7 to 18 atoms): 7 to 22 s each on 16 vCPUs (AMD EPYC, Intel Xeon).", "r²SCAN+rVV10 relaxation of a slab in our DFT code, 3 runs (42 to 114 atoms): 49 to 187 s each on 16 vCPUs (AMD EPYC, Intel Xeon).", "r²SCAN+rVV10 single point of a slab in our DFT code, 3 runs (42 to 114 atoms): 55 to 457 s each on 16 vCPUs (AMD EPYC, Intel Xeon)."]}